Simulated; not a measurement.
{"series": "Ordered monolayers: R = biphenyl-4-yl; bare Cu(111); 3.64 molecules per nm²", "what_changes": "the head", "about": "These values are gathered from the members' own records, and the series may have further members that aren't given here. A pair of members is compared in the methods that have both. The methods disagree on it if two put it in opposite orders, each by more than any stated margin, and it's otherwise too close to tell if one is within that margin. Signs are counted likewise. A percentage is null where the mean size is within the margin. Agreement between methods doesn't show that they're right.", "quantities": [{"quantity": "the energy of the equation, per molecule, in eV", "methods_and_checks": ["Plane-wave PAW DFT in VASP 6.6.1, at 0 K with no vibrations. rev-vdW-DF2 relaxed the structures, and r²SCAN+rVV10, optB88-vdW and BEEF-vdW are single points on those. These calculations missed our marks against measured monolayers, as their changes of work function are off by 69 to 87%, mostly too negative, and their energies are unchecked. A second, harder search of 55 random layers found a packing over 0.1 eV lower for 3 of them, by up to 0.3 eV (16%). It moved their changes of work function, which depend strongly on the packing, by about 0.14 eV (12%) on average, and by up to 1.6 eV."], "members": [{"member": "R–COOH → RCOO* + ½ H₂", "rev-vdW-DF2": -1.18, "r²SCAN+rVV10": -1.44, "optB88-vdW": -1.54, "BEEF-vdW": -0.84}, {"member": "R–PO(OH)₂ → RPO₃H* + ½ H₂", "rev-vdW-DF2": -1.94, "r²SCAN+rVV10": -2.27, "optB88-vdW": -2.33, "BEEF-vdW": -1.4}, {"member": "R–SH → RS* + ½ H₂", "rev-vdW-DF2": -1.74, "r²SCAN+rVV10": -2.01, "optB88-vdW": -1.98, "BEEF-vdW": -1.19}], "agreement": {"margin": 0.1, "all methods": {"on_each_member's_sign": {"agree": 3, "disagree": 0}, "on_each_pair's_order": {"agree": 3, "disagree": 0}}, "r²SCAN+rVV10 against rev-vdW-DF2": {"on_each_member's_sign": {"agree": 3, "disagree": 0}, "on_each_pair's_order": {"agree": 3, "disagree": 0}, "mean_difference": -0.287, "mean_absolute_difference_as_percent_of_the_mean_size": 17.7, "mean_absolute_difference_in_changes_between_members_as_percent_of_their_mean_size": 9.2}, "optB88-vdW against rev-vdW-DF2": {"on_each_member's_sign": {"agree": 3, "disagree": 0}, "on_each_pair's_order": {"agree": 3, "disagree": 0}, "mean_difference": -0.33, "mean_absolute_difference_as_percent_of_the_mean_size": 20.4, "mean_absolute_difference_in_changes_between_members_as_percent_of_their_mean_size": 19.7}, "BEEF-vdW against rev-vdW-DF2": {"on_each_member's_sign": {"agree": 3, "disagree": 0}, "on_each_pair's_order": {"agree": 3, "disagree": 0}, "mean_difference": 0.477, "mean_absolute_difference_as_percent_of_the_mean_size": 29.4, "mean_absolute_difference_in_changes_between_members_as_percent_of_their_mean_size": 27.6}}}, {"quantity": "the change of work function, in eV", "methods_and_checks": ["Plane-wave PAW DFT in VASP 6.6.1, at 0 K with no vibrations. rev-vdW-DF2 relaxed the structures, and r²SCAN+rVV10, optB88-vdW and BEEF-vdW are single points on those. These calculations missed our marks against measured monolayers, as their changes of work function are off by 69 to 87%, mostly too negative, and their energies are unchecked. A second, harder search of 55 random layers found a packing over 0.1 eV lower for 3 of them, by up to 0.3 eV (16%). It moved their changes of work function, which depend strongly on the packing, by about 0.14 eV (12%) on average, and by up to 1.6 eV."], "members": [{"member": "R–COOH → RCOO* + ½ H₂", "rev-vdW-DF2": -1.21, "r²SCAN+rVV10": -1.28, "optB88-vdW": -1.17, "BEEF-vdW": -1.07}, {"member": "R–PO(OH)₂ → RPO₃H* + ½ H₂", "rev-vdW-DF2": -0.99, "r²SCAN+rVV10": -1.05, "optB88-vdW": -0.94, "BEEF-vdW": -0.85}, {"member": "R–SH → RS* + ½ H₂", "rev-vdW-DF2": -1.06, "r²SCAN+rVV10": -1.1, "optB88-vdW": -0.94, "BEEF-vdW": -0.89}], "agreement": {"margin": 0.3, "all methods": {"on_each_member's_sign": {"agree": 3, "disagree": 0}, "on_each_pair's_order": {"agree": 0, "disagree": 0, "too_close_to_tell": 3}}, "r²SCAN+rVV10 against rev-vdW-DF2": {"on_each_member's_sign": {"agree": 3, "disagree": 0}, "on_each_pair's_order": {"agree": 0, "disagree": 0, "too_close_to_tell": 3}, "mean_difference": -0.0567, "mean_absolute_difference_as_percent_of_the_mean_size": 5.2, "mean_absolute_difference_in_changes_between_members_as_percent_of_their_mean_size": null}, "optB88-vdW against rev-vdW-DF2": {"on_each_member's_sign": {"agree": 3, "disagree": 0}, "on_each_pair's_order": {"agree": 0, "disagree": 0, "too_close_to_tell": 3}, "mean_difference": 0.07, "mean_absolute_difference_as_percent_of_the_mean_size": 6.4, "mean_absolute_difference_in_changes_between_members_as_percent_of_their_mean_size": null}, "BEEF-vdW against rev-vdW-DF2": {"on_each_member's_sign": {"agree": 3, "disagree": 0}, "on_each_pair's_order": {"agree": 0, "disagree": 0, "too_close_to_tell": 3}, "mean_difference": 0.15, "mean_absolute_difference_as_percent_of_the_mean_size": 13.8, "mean_absolute_difference_in_changes_between_members_as_percent_of_their_mean_size": null}}}]}